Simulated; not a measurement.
{"formula": "LuPt2Be", "space_group": "Cmcm", "property": "plasma frequency and Fermi velocity", "method": {"name": "r²SCAN", "program": "The DFT code and BoltzTraP2 26.3.1", "known_error": "In our tests on 28 metals, its plasma frequencies missed the measured ones by 13% in the median and were mostly too high, most of all in the magnets Fe and FeSn, at 1.7 and 2.6 times the measured."}, "notes": ["BoltzTraP2 interpolated the bands from 292 irreducible k-points. The sums over the Fermi surface are at 300 K, without spin–orbit coupling. The plasma frequency is Drude's, unscreened. All electrons are taken to have one mean free path λ, which isn't calculated. Correlations that make electrons heavier are left out."], "values": {"plasma_frequency_eV": 4.12, "rms_fermi_velocity_1e5_m_per_s": 6.09, "resistivity_times_mean_free_path_1e-16_ohm_m2": 18.9, "lowest_plasma_frequency_eV": 3.73, "highest_plasma_frequency_eV": 4.62, "resistivity_times_mean_free_path_along_best_axis_1e-16_ohm_m2": 14.7, "resistivity_times_mean_free_path_along_worst_axis_1e-16_ohm_m2": 22.1}, "structure": {"cell": {"a": 3.804, "b": 17.102, "c": 4.03}, "sites": [["Lu", "4c", 0, 0.1048, 0.25], ["Pt", "4c", 0, 0.4497, 0.25], ["Pt", "4c", 0, 0.7487, 0.25], ["Be", "4c", 0, 0.3203, 0.25]], "relaxed_in": "r²SCAN", "starting_structure": "a guess, made by putting other elements into another crystal's structure, and relaxing or resizing it with learned potentials"}, "ground_state": {"method": "r²SCAN", "program": "dft", "energy_above_hull_meV_per_atom": 0, "magnetic_order": "none"}, "notes_on_the_results": {"notes": ["The plasma frequency is 4.62 eV along c, 3.97 along a and 3.73 along b, with a root mean square of 4.12. On their own k-mesh, these sums have 0.29 states per eV and atom at the Fermi level.", "The resistivity times λ is 14.7 × 10⁻¹⁶ Ω m² along c, 21.9 along a and 22.1 along b, with a harmonic mean of 18.9."]}, "run_times": {"this_property": ["r²SCAN single point with band energies (8 atoms, 360 k-points, bands at 112 k-points): 27 s on 4 vCPUs (Intel Xeon).", "r²SCAN single point with band energies, 2 runs (8 atoms, 360 k-points): 9 s (bands at 292 k-points) and 13 s (bands at 320 k-points) on 16 vCPUs (Intel Xeon).", "BoltzTraP2, band interpolation and Boltzmann transport, 2 runs (8 atoms): 9 s (8 bands, 292 irreducible k-points) and 10 s (6 bands, 112 irreducible k-points) on 4 vCPUs (AMD EPYC).", "Together these used 8.9 vCPU-minutes."]}}